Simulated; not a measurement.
{"series": "Br in silicides, between the sites", "what_changes": "the host", "about": "These values are gathered from the members' own records, and the series may have further members that aren't given here. A pair of members is compared in the methods that have both. The methods disagree on it if two put it in opposite orders, each by more than any stated margin, and it's otherwise too close to tell if one is within that margin. Signs are counted likewise. A percentage is null where the mean size is within the margin. Agreement between methods doesn't show that they're right.", "quantities": [{"quantity": "the static solution energy from the guest's element, in eV", "methods_and_checks": ["The guest's element is taken as Br₂ gas, which is not its standard state. Calculated in VASP, in an ideal crystal, at r²SCAN's structures, which began from learned potentials' searches. The other methods are single points. We found no sound measurement for this sort of guest and host, so these values are unchecked."], "members": [{"member": "C49 TiSi₂", "note": "In its lowest form the guest has taken a host atom's site, and pushed that atom out. In the lowest interstitial at least one of the host's atoms has left its own site, which may take a high barrier. The values assume that such an atom stays near, though it may go off altogether and leave the guest with a vacancy. Its own record lists a doubt.", "r²SCAN": 7.34, "r²SCAN+rVV10": 7.23, "PBEsol": 7.19, "RPBE": 7.24}, {"member": "TiSi", "note": "In its lowest form the guest has taken a host atom's site, and pushed that atom out. In the lowest interstitial at least one of the host's atoms has left its own site, which may take a high barrier. The values assume that such an atom stays near, though it may go off altogether and leave the guest with a vacancy. By the quicker settings, the guest in the undisturbed crystal lies about 0.3 eV higher, and would have a higher solution energy, a stronger binding to vacancies and perhaps a lower barrier, by up to that much. Its own record lists a doubt.", "r²SCAN": 6.54, "r²SCAN+rVV10": 6.38, "PBEsol": 5.97, "RPBE": 6.47}, {"member": "TiSi₂", "note": "In its lowest form the guest has taken a host atom's site, and pushed that atom out.", "r²SCAN": 3.94, "r²SCAN+rVV10": 3.79, "PBEsol": 3.86, "RPBE": 4.32}, {"member": "Ti₅Si₃", "r²SCAN": -0.23, "r²SCAN+rVV10": -0.47, "PBEsol": -0.63, "RPBE": 0.32}, {"member": "VSi₂", "note": "In its lowest form the guest has taken a host atom's site, and pushed that atom out. In the lowest interstitial at least one of the host's atoms has left its own site, which may take a high barrier. The values assume that such an atom stays near, though it may go off altogether and leave the guest with a vacancy. By the quicker settings, the guest in the undisturbed crystal lies about 1.9 eV higher, and would have a higher solution energy, a stronger binding to vacancies and perhaps a lower barrier, by up to that much. Its own record lists a doubt.", "r²SCAN": 8.02, "r²SCAN+rVV10": 7.87, "PBEsol": 7.52, "RPBE": 7.91}, {"member": "CoSi", "note": "Its own record lists a doubt.", "r²SCAN": 11.12, "r²SCAN+rVV10": 11.04, "PBEsol": 10.23, "RPBE": 10.26}, {"member": "CoSi₂", "note": "In its lowest form the guest has taken a host atom's site, and pushed that atom out.", "r²SCAN": 4.17, "r²SCAN+rVV10": 3.94, "PBEsol": 3.61, "RPBE": 4.2}, {"member": "NiSi", "note": "In its lowest form the guest has taken a host atom's site, and pushed that atom out. Its own record lists a doubt.", "r²SCAN": 5.49, "r²SCAN+rVV10": 5.37, "PBEsol": 5.14, "RPBE": 5.27}, {"member": "NiSi₂", "r²SCAN": 7.03, "r²SCAN+rVV10": 6.87, "PBEsol": 5.91, "RPBE": 6.12}, {"member": "Ni₂Si", "note": "In its lowest form the guest has taken a host atom's site, and pushed that atom out. Its own record lists a doubt.", "r²SCAN": 7.56, "r²SCAN+rVV10": 7.5, "PBEsol": 7.1, "RPBE": 7.08}, {"member": "Ni₃Si", "note": "In its lowest form the guest has taken a host atom's site, and pushed that atom out. Its own record lists a doubt.", "r²SCAN": 7.76, "r²SCAN+rVV10": 7.72, "PBEsol": 7.36, "RPBE": 7.2}, {"member": "ZrSi₂", "note": "In its lowest form the guest has taken a host atom's site, and pushed that atom out. In the lowest interstitial at least one of the host's atoms has left its own site, which may take a high barrier. The values assume that such an atom stays near, though it may go off altogether and leave the guest with a vacancy. Its own record lists a doubt.", "r²SCAN": 4.88, "r²SCAN+rVV10": 4.75, "PBEsol": 4.8, "RPBE": 5.11}, {"member": "MoSi₂", "note": "In its lowest form the guest has taken a host atom's site, and pushed that atom out. In the lowest interstitial at least one of the host's atoms has left its own site, which may take a high barrier. The values assume that such an atom stays near, though it may go off altogether and leave the guest with a vacancy. Its own record lists a doubt.", "r²SCAN": 9.3, "r²SCAN+rVV10": 9.16, "PBEsol": 8.76, "RPBE": 9.1}, {"member": "Mo₃Si", "note": "Its own record lists a doubt.", "r²SCAN": 10.08, "r²SCAN+rVV10": 9.98, "PBEsol": 9.46, "RPBE": 9.77}, {"member": "CsCl-type RuSi", "note": "Its own record lists a doubt.", "r²SCAN": 10.87, "r²SCAN+rVV10": 10.83, "PBEsol": 10.28, "RPBE": 10.32}, {"member": "RhSi", "note": "In its lowest form the guest has taken a host atom's site, and pushed that atom out. In the lowest interstitial at least one of the host's atoms has left its own site, which may take a high barrier. The values assume that such an atom stays near, though it may go off altogether and leave the guest with a vacancy. Its own record lists a doubt.", "r²SCAN": 5.57, "r²SCAN+rVV10": 5.48, "PBEsol": 5.66, "RPBE": 5.74}, {"member": "Pd₂Si", "note": "Its own record lists a doubt.", "r²SCAN": 2.77, "r²SCAN+rVV10": 2.7, "PBEsol": 2.95, "RPBE": 2.9}, {"member": "TaSi₂", "note": "In its lowest form the guest has taken a host atom's site, and pushed that atom out. In the lowest interstitial at least one of the host's atoms has left its own site, which may take a high barrier. The values assume that such an atom stays near, though it may go off altogether and leave the guest with a vacancy. Its own record lists a doubt.", "r²SCAN": 7.58, "r²SCAN+rVV10": 7.42, "PBEsol": 7.12, "RPBE": 7.6}, {"member": "WSi₂", "note": "In its lowest form the guest has taken a host atom's site, and pushed that atom out. In the lowest interstitial at least one of the host's atoms has left its own site, which may take a high barrier. The values assume that such an atom stays near, though it may go off altogether and leave the guest with a vacancy. By the quicker settings, the guest in the undisturbed crystal lies about 1.0 eV higher, and would have a higher solution energy, a stronger binding to vacancies and perhaps a lower barrier, by up to that much. Its own record lists a doubt.", "r²SCAN": 10.74, "r²SCAN+rVV10": 10.61, "PBEsol": 10.11, "RPBE": 10.41}, {"member": "IrSi", "note": "In its lowest form the guest has taken a host atom's site, and pushed that atom out. In the lowest interstitial at least one of the host's atoms has left its own site, which may take a high barrier. The values assume that such an atom stays near, though it may go off altogether and leave the guest with a vacancy. Its own record lists a doubt.", "r²SCAN": 5.82, "r²SCAN+rVV10": 5.73, "PBEsol": 5.58, "RPBE": 5.76}], "agreement": {"margin": 0.03, "all methods": {"on_each_member's_sign": {"agree": 19, "disagree": 1}, "on_each_pair's_order": {"agree": 179, "disagree": 11}}, "r²SCAN+rVV10 against r²SCAN": {"on_each_member's_sign": {"agree": 20, "disagree": 0}, "on_each_pair's_order": {"agree": 189, "disagree": 0, "too_close_to_tell": 1}, "mean_difference": -0.122, "mean_absolute_difference_as_percent_of_the_mean_size": 1.8, "mean_absolute_difference_in_changes_between_members_as_percent_of_their_mean_size": 1.9}, "PBEsol against r²SCAN": {"on_each_member's_sign": {"agree": 20, "disagree": 0}, "on_each_pair's_order": {"agree": 183, "disagree": 6, "too_close_to_tell": 1}, "mean_difference": -0.418, "mean_absolute_difference_as_percent_of_the_mean_size": 6.5, "mean_absolute_difference_in_changes_between_members_as_percent_of_their_mean_size": 10.6}, "RPBE against r²SCAN": {"on_each_member's_sign": {"agree": 19, "disagree": 1}, "on_each_pair's_order": {"agree": 180, "disagree": 8, "too_close_to_tell": 2}, "mean_difference": -0.162, "mean_absolute_difference_as_percent_of_the_mean_size": 4.6, "mean_absolute_difference_in_changes_between_members_as_percent_of_their_mean_size": 13.2}}}, {"quantity": "the static migration barrier in the easiest direction, in eV", "methods_and_checks": ["Calculated in VASP, in an ideal crystal, at r²SCAN's structures, which began from learned potentials' searches. The other methods are single points. We found no sound measurement for this sort of guest and host, so these values are unchecked."], "members": [{"member": "C49 TiSi₂", "note": "In its lowest form the guest has taken a host atom's site, and pushed that atom out. In the lowest interstitial at least one of the host's atoms has left its own site, which may take a high barrier. The values assume that such an atom stays near, though it may go off altogether and leave the guest with a vacancy. With vacancies in equilibrium, r²SCAN has at most about 10^-32 of the guests as interstitials at 400 °C. Its own record lists a doubt.", "r²SCAN": 1.56, "r²SCAN+rVV10": 1.59, "PBEsol": 1.41, "RPBE": 1.43}, {"member": "TiSi", "note": "In its lowest form the guest has taken a host atom's site, and pushed that atom out. In the lowest interstitial at least one of the host's atoms has left its own site, which may take a high barrier. The values assume that such an atom stays near, though it may go off altogether and leave the guest with a vacancy. By the quicker settings, the guest in the undisturbed crystal lies about 0.3 eV higher, and would have a higher solution energy, a stronger binding to vacancies and perhaps a lower barrier, by up to that much. With vacancies in equilibrium, r²SCAN has at most about 10^-27 of the guests as interstitials at 400 °C. Its own record lists a doubt.", "r²SCAN": 1.5, "r²SCAN+rVV10": 1.51, "PBEsol": 1.43, "RPBE": 1.38}, {"member": "TiSi₂", "note": "In its lowest form the guest has taken a host atom's site, and pushed that atom out. With vacancies in equilibrium, r²SCAN has at most about 10^-17 of the guests as interstitials at 400 °C. Its own record lists a doubt.", "r²SCAN": 2.38, "r²SCAN+rVV10": 2.4, "PBEsol": 2.18, "RPBE": 2.07}, {"member": "Ti₅Si₃", "note": "Its own record lists a doubt.", "r²SCAN": 2.81, "r²SCAN+rVV10": 2.86, "PBEsol": 2.75, "RPBE": 2.52}, {"member": "VSi₂", "note": "In its lowest form the guest has taken a host atom's site, and pushed that atom out. In the lowest interstitial at least one of the host's atoms has left its own site, which may take a high barrier. The values assume that such an atom stays near, though it may go off altogether and leave the guest with a vacancy. By the quicker settings, the guest in the undisturbed crystal lies about 1.9 eV higher, and would have a higher solution energy, a stronger binding to vacancies and perhaps a lower barrier, by up to that much. With vacancies in equilibrium, r²SCAN has at most about 10^-33 of the guests as interstitials at 400 °C. Its own record lists a doubt.", "r²SCAN": 1.73, "r²SCAN+rVV10": 1.75, "PBEsol": 1.53, "RPBE": 1.5}, {"member": "CoSi", "note": "With vacancies in equilibrium, r²SCAN has at most about 10^-41 of the guests as interstitials at 400 °C. Its own record lists a doubt.", "r²SCAN": 1.02, "r²SCAN+rVV10": 1.02, "PBEsol": 0.99, "RPBE": 0.96}, {"member": "CoSi₂", "note": "In its lowest form the guest has taken a host atom's site, and pushed that atom out. With vacancies in equilibrium, r²SCAN has at most about 10^-6 of the guests as interstitials at 400 °C.", "r²SCAN": 3.16, "r²SCAN+rVV10": 3.19, "PBEsol": 2.83, "RPBE": 2.65}, {"member": "NiSi", "note": "In its lowest form the guest has taken a host atom's site, and pushed that atom out. With vacancies in equilibrium, r²SCAN has at most about 10^-17 of the guests as interstitials at 400 °C. Its own record lists a doubt.", "r²SCAN": 1.95, "r²SCAN+rVV10": 1.99, "PBEsol": 2.06, "RPBE": 1.89}, {"member": "NiSi₂", "note": "With vacancies in equilibrium, r²SCAN has at most about 10^-26 of the guests as interstitials at 400 °C. Its own record lists a doubt.", "r²SCAN": 0.58, "r²SCAN+rVV10": 0.59, "PBEsol": 0.49, "RPBE": 0.56}, {"member": "Ni₂Si", "note": "In its lowest form the guest has taken a host atom's site, and pushed that atom out. With vacancies in equilibrium, r²SCAN has at most about 10^-23 of the guests as interstitials at 400 °C. Its own record lists a doubt.", "r²SCAN": 0.81, "r²SCAN+rVV10": 0.81, "PBEsol": 0.74, "RPBE": 0.7}, {"member": "Ni₃Si", "note": "In its lowest form the guest has taken a host atom's site, and pushed that atom out. With vacancies in equilibrium, r²SCAN has at most about 10^-22 of the guests as interstitials at 400 °C. Its own record lists a doubt.", "r²SCAN+rVV10": 0.75, "PBEsol": 0.59, "RPBE": 0.52}, {"member": "ZrSi₂", "note": "In its lowest form the guest has taken a host atom's site, and pushed that atom out. In the lowest interstitial at least one of the host's atoms has left its own site, which may take a high barrier. The values assume that such an atom stays near, though it may go off altogether and leave the guest with a vacancy. With vacancies in equilibrium, r²SCAN has at most about 10^-23 of the guests as interstitials at 400 °C. Its own record lists a doubt.", "r²SCAN": 1.2, "r²SCAN+rVV10": 1.22, "PBEsol": 1.21, "RPBE": 1.13}, {"member": "MoSi₂", "note": "In its lowest form the guest has taken a host atom's site, and pushed that atom out. In the lowest interstitial at least one of the host's atoms has left its own site, which may take a high barrier. The values assume that such an atom stays near, though it may go off altogether and leave the guest with a vacancy. With vacancies in equilibrium, r²SCAN has at most about 10^-35 of the guests as interstitials at 400 °C. Its own record lists a doubt.", "r²SCAN": 1.69, "r²SCAN+rVV10": 1.7, "PBEsol": 1.48, "RPBE": 1.48}, {"member": "Mo₃Si", "note": "With vacancies in equilibrium, r²SCAN has at most about 10^-38 of the guests as interstitials at 400 °C. Its own record lists a doubt.", "r²SCAN": 0.14, "r²SCAN+rVV10": 0.13, "PBEsol": 0.11, "RPBE": 0.11}, {"member": "CsCl-type RuSi", "note": "With vacancies in equilibrium, r²SCAN has at most about 10^-41 of the guests as interstitials at 400 °C. Its own record lists a doubt.", "r²SCAN": 1.19, "r²SCAN+rVV10": 1.18, "PBEsol": 1.07, "RPBE": 0.98}, {"member": "RhSi", "note": "In its lowest form the guest has taken a host atom's site, and pushed that atom out. In the lowest interstitial at least one of the host's atoms has left its own site, which may take a high barrier. The values assume that such an atom stays near, though it may go off altogether and leave the guest with a vacancy. With vacancies in equilibrium, r²SCAN has at most about 10^-16 of the guests as interstitials at 400 °C. Its own record lists a doubt.", "r²SCAN": 2.16, "r²SCAN+rVV10": 2.22, "PBEsol": 1.84, "RPBE": 1.8}, {"member": "Pd₂Si", "note": "With vacancies in equilibrium, r²SCAN has at most about 10^-2 of the guests as interstitials at 400 °C. Its own record lists a doubt.", "r²SCAN": 2.42, "r²SCAN+rVV10": 2.54, "PBEsol": 2.53, "RPBE": 2.18}, {"member": "TaSi₂", "note": "In its lowest form the guest has taken a host atom's site, and pushed that atom out. In the lowest interstitial at least one of the host's atoms has left its own site, which may take a high barrier. The values assume that such an atom stays near, though it may go off altogether and leave the guest with a vacancy. With vacancies in equilibrium, r²SCAN has at most about 10^-29 of the guests as interstitials at 400 °C. Its own record lists a doubt.", "r²SCAN": 1.27, "r²SCAN+rVV10": 1.26, "PBEsol": 1.13, "RPBE": 1.07}, {"member": "WSi₂", "note": "In its lowest form the guest has taken a host atom's site, and pushed that atom out. In the lowest interstitial at least one of the host's atoms has left its own site, which may take a high barrier. The values assume that such an atom stays near, though it may go off altogether and leave the guest with a vacancy. By the quicker settings, the guest in the undisturbed crystal lies about 1.0 eV higher, and would have a higher solution energy, a stronger binding to vacancies and perhaps a lower barrier, by up to that much. With vacancies in equilibrium, r²SCAN has at most about 10^-42 of the guests as interstitials at 400 °C. Its own record lists a doubt.", "r²SCAN": 1.68, "r²SCAN+rVV10": 1.69, "PBEsol": 1.46, "RPBE": 1.47}, {"member": "IrSi", "note": "In its lowest form the guest has taken a host atom's site, and pushed that atom out. In the lowest interstitial at least one of the host's atoms has left its own site, which may take a high barrier. The values assume that such an atom stays near, though it may go off altogether and leave the guest with a vacancy. With vacancies in equilibrium, r²SCAN has at most about 10^-13 of the guests as interstitials at 400 °C. Its own record lists a doubt.", "r²SCAN": 1.53, "r²SCAN+rVV10": 1.54, "PBEsol": 1.32, "RPBE": 1.34}]}, {"quantity": "log₁₀ of a lone interstitial's diffusivity in m²/s, in the fastest direction at 400 °C, by transition-state theory with the guest's own vibrations", "methods_and_checks": ["Calculated in VASP, in an ideal crystal, at r²SCAN's structures, which began from learned potentials' searches. The other methods are single points. We found no sound measurement for this sort of guest and host, so these values are unchecked."], "members": [{"member": "C49 TiSi₂", "note": "In its lowest form the guest has taken a host atom's site, and pushed that atom out. In the lowest interstitial at least one of the host's atoms has left its own site, which may take a high barrier. The values assume that such an atom stays near, though it may go off altogether and leave the guest with a vacancy. With vacancies in equilibrium, r²SCAN has at most about 10^-32 of the guests as interstitials at 400 °C. Its own record lists a doubt.", "r²SCAN": -18.6, "r²SCAN+rVV10": -18.8, "PBEsol": -17.2, "RPBE": -17.2}, {"member": "TiSi", "note": "In its lowest form the guest has taken a host atom's site, and pushed that atom out. In the lowest interstitial at least one of the host's atoms has left its own site, which may take a high barrier. The values assume that such an atom stays near, though it may go off altogether and leave the guest with a vacancy. By the quicker settings, the guest in the undisturbed crystal lies about 0.3 eV higher, and would have a higher solution energy, a stronger binding to vacancies and perhaps a lower barrier, by up to that much. With vacancies in equilibrium, r²SCAN has at most about 10^-27 of the guests as interstitials at 400 °C. Its own record lists a doubt.", "r²SCAN": -18.2, "r²SCAN+rVV10": -18.3, "PBEsol": -17.7, "RPBE": -17.4}, {"member": "TiSi₂", "note": "In its lowest form the guest has taken a host atom's site, and pushed that atom out. With vacancies in equilibrium, r²SCAN has at most about 10^-17 of the guests as interstitials at 400 °C. Its own record lists a doubt.", "r²SCAN": -24.5, "r²SCAN+rVV10": -24.6, "RPBE": -22.2}, {"member": "Ti₅Si₃", "note": "Its own record lists a doubt.", "r²SCAN": -27.6, "r²SCAN+rVV10": -28.0, "PBEsol": -27.1, "RPBE": -25.4}, {"member": "VSi₂", "note": "In its lowest form the guest has taken a host atom's site, and pushed that atom out. In the lowest interstitial at least one of the host's atoms has left its own site, which may take a high barrier. The values assume that such an atom stays near, though it may go off altogether and leave the guest with a vacancy. By the quicker settings, the guest in the undisturbed crystal lies about 1.9 eV higher, and would have a higher solution energy, a stronger binding to vacancies and perhaps a lower barrier, by up to that much. With vacancies in equilibrium, r²SCAN has at most about 10^-33 of the guests as interstitials at 400 °C. Its own record lists a doubt.", "r²SCAN": -20.4, "r²SCAN+rVV10": -20.6, "PBEsol": -19.3, "RPBE": -19.0}, {"member": "CoSi", "note": "With vacancies in equilibrium, r²SCAN has at most about 10^-41 of the guests as interstitials at 400 °C. Its own record lists a doubt.", "r²SCAN": -14.9, "r²SCAN+rVV10": -14.9, "PBEsol": -14.7, "RPBE": -14.4}, {"member": "CoSi₂", "note": "In its lowest form the guest has taken a host atom's site, and pushed that atom out. With vacancies in equilibrium, r²SCAN has at most about 10^-6 of the guests as interstitials at 400 °C.", "r²SCAN": -30.2, "r²SCAN+rVV10": -30.5, "PBEsol": -27.8, "RPBE": -26.4}, {"member": "NiSi", "note": "In its lowest form the guest has taken a host atom's site, and pushed that atom out. With vacancies in equilibrium, r²SCAN has at most about 10^-17 of the guests as interstitials at 400 °C. Its own record lists a doubt.", "r²SCAN": -21.7, "PBEsol": -22.3, "RPBE": -20.9}, {"member": "NiSi₂", "note": "With vacancies in equilibrium, r²SCAN has at most about 10^-26 of the guests as interstitials at 400 °C. Its own record lists a doubt.", "r²SCAN": -11.4, "r²SCAN+rVV10": -11.4, "PBEsol": -10.6, "RPBE": -11.1}, {"member": "Ni₂Si", "note": "In its lowest form the guest has taken a host atom's site, and pushed that atom out. With vacancies in equilibrium, r²SCAN has at most about 10^-23 of the guests as interstitials at 400 °C. Its own record lists a doubt.", "r²SCAN": -13.4, "r²SCAN+rVV10": -13.4, "PBEsol": -12.9, "RPBE": -12.5}, {"member": "Ni₃Si", "note": "In its lowest form the guest has taken a host atom's site, and pushed that atom out. With vacancies in equilibrium, r²SCAN has at most about 10^-22 of the guests as interstitials at 400 °C. Its own record lists a doubt.", "r²SCAN+rVV10": -13.5, "PBEsol": -12.3, "RPBE": -11.8}, {"member": "ZrSi₂", "note": "In its lowest form the guest has taken a host atom's site, and pushed that atom out. In the lowest interstitial at least one of the host's atoms has left its own site, which may take a high barrier. The values assume that such an atom stays near, though it may go off altogether and leave the guest with a vacancy. With vacancies in equilibrium, r²SCAN has at most about 10^-23 of the guests as interstitials at 400 °C. Its own record lists a doubt.", "r²SCAN": -16.3, "r²SCAN+rVV10": -16.5, "PBEsol": -16.3, "RPBE": -15.8}, {"member": "MoSi₂", "note": "In its lowest form the guest has taken a host atom's site, and pushed that atom out. In the lowest interstitial at least one of the host's atoms has left its own site, which may take a high barrier. The values assume that such an atom stays near, though it may go off altogether and leave the guest with a vacancy. With vacancies in equilibrium, r²SCAN has at most about 10^-35 of the guests as interstitials at 400 °C. Its own record lists a doubt.", "r²SCAN": -20.0, "r²SCAN+rVV10": -20.1, "PBEsol": -18.2, "RPBE": -18.3}, {"member": "Mo₃Si", "note": "With vacancies in equilibrium, r²SCAN has at most about 10^-38 of the guests as interstitials at 400 °C. Its own record lists a doubt.", "r²SCAN": -7.9, "r²SCAN+rVV10": -7.9, "PBEsol": -7.7, "RPBE": -7.7}, {"member": "CsCl-type RuSi", "note": "With vacancies in equilibrium, r²SCAN has at most about 10^-41 of the guests as interstitials at 400 °C. Its own record lists a doubt.", "r²SCAN": -15.5, "r²SCAN+rVV10": -15.5, "PBEsol": -15.2, "RPBE": -15.0}, {"member": "RhSi", "note": "In its lowest form the guest has taken a host atom's site, and pushed that atom out. In the lowest interstitial at least one of the host's atoms has left its own site, which may take a high barrier. The values assume that such an atom stays near, though it may go off altogether and leave the guest with a vacancy. With vacancies in equilibrium, r²SCAN has at most about 10^-16 of the guests as interstitials at 400 °C. Its own record lists a doubt.", "r²SCAN+rVV10": -23.4, "PBEsol": -20.8, "RPBE": -20.4}, {"member": "Pd₂Si", "note": "With vacancies in equilibrium, r²SCAN has at most about 10^-2 of the guests as interstitials at 400 °C. Its own record lists a doubt.", "r²SCAN": -23.9, "r²SCAN+rVV10": -24.8, "PBEsol": -24.6, "RPBE": -22.1}, {"member": "TaSi₂", "note": "In its lowest form the guest has taken a host atom's site, and pushed that atom out. In the lowest interstitial at least one of the host's atoms has left its own site, which may take a high barrier. The values assume that such an atom stays near, though it may go off altogether and leave the guest with a vacancy. With vacancies in equilibrium, r²SCAN has at most about 10^-29 of the guests as interstitials at 400 °C. Its own record lists a doubt.", "r²SCAN": -17.0, "r²SCAN+rVV10": -17.0, "PBEsol": -15.8, "RPBE": -15.4}, {"member": "WSi₂", "note": "In its lowest form the guest has taken a host atom's site, and pushed that atom out. In the lowest interstitial at least one of the host's atoms has left its own site, which may take a high barrier. The values assume that such an atom stays near, though it may go off altogether and leave the guest with a vacancy. By the quicker settings, the guest in the undisturbed crystal lies about 1.0 eV higher, and would have a higher solution energy, a stronger binding to vacancies and perhaps a lower barrier, by up to that much. With vacancies in equilibrium, r²SCAN has at most about 10^-42 of the guests as interstitials at 400 °C. Its own record lists a doubt.", "r²SCAN": -19.6, "r²SCAN+rVV10": -19.7, "PBEsol": -18.0, "RPBE": -18.0}, {"member": "IrSi", "note": "In its lowest form the guest has taken a host atom's site, and pushed that atom out. In the lowest interstitial at least one of the host's atoms has left its own site, which may take a high barrier. The values assume that such an atom stays near, though it may go off altogether and leave the guest with a vacancy. With vacancies in equilibrium, r²SCAN has at most about 10^-13 of the guests as interstitials at 400 °C. Its own record lists a doubt.", "r²SCAN": -18.7, "r²SCAN+rVV10": -18.7, "PBEsol": -16.9, "RPBE": -17.1}]}]}